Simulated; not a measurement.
{"material": "C2/m Y₂Si₂O₇(010) on C2/c GdNbO₄(110)", "family": "junctions of semiconductors and insulators", "design": {"substrate": "GdNbO4", "film": "Y2Si2O7", "fit": 1}, "method": "One abrupt interface between two stoichiometric slabs in vacuum, at 0 K, with the film strained to the substrate. Indices are on the axes of each space group's standard setting. Each crystal was relaxed beforehand in r²SCAN+rVV10 in VASP. The learned potential PET-MAD ranked its faces and endings, and with D3 chose the arrangement, and but for magnetic metals and some other magnets set the film's thinning and inner displacements and each slab's far face, which DFT holds as they are. r²SCAN+rVV10 in our DFT code (PAW, 480 eV, dipole correction) relaxed up to 6 Å on each side of the interface, and the same atoms of each slab alone, for up to three pairs of endings. The values are those of the pair with the highest work of separation less the cost of its two cuts, which is the potential's less what the bare slabs gain in DFT. Band edges are those of the unstrained bulk crystals in HSE06, plus any spin–orbit shift from r²SCAN in VASP, lined up by the atoms' potentials in each slab's middle, and followed to the interface along any field there.", "check_against_measurements": {"summary": "The valence offsets were compared with published measurements on 103 pairs, whatever face was measured, and the conduction offsets on 40, many of them derived from measured gaps. They were 0.91 and 0.93 eV off (root mean square). Half of the valence offsets were within 0.38 eV, but 19 missed by over 1 eV, and the worst by 3.9 eV. Sorted afterwards, those with a face that is said to be made neutral by a partly filled plane, or with a warning of a field, did no better than predicting no change, and those with a gap of over 6 eV were about 1.2 eV off. The work and the dipole are unchecked. About a fifth of the library was added after this comparison: most of its magnets, ordered alloys and semimetals, every crystal of over 24 atoms, and those with Pr, Nd or a noble gas.", "properties": {"valence offset": {"bar": "missed, with a mean error in a change of 0.92 eV, against a bar of 0.35 and 1.76 for predicting no change", "least_change_taken_as_resolved": "0.95 eV"}, "conduction offset": {"bar": "missed, with a mean error in a change of 0.70 eV, against a bar of 0.35 and 1.42 for predicting no change", "least_change_taken_as_resolved": "0.95 eV"}}}, "known_limit": "Where our DFT code holds a lanthanide's 4f shell in the core, it uses pslibrary's PAW files with an added f projector. That projector was set by agreement with VASP, so a repeat in VASP isn't wholly independent.", "warnings": ["The 4f electrons of Gd are held in the core, as for a trivalent atom, by pslibrary's PAW files with an added f projector that was set by agreement with VASP.", "Nothing tests how far the two crystals would react in time, or whether this interface could be grown. Other faces, endings or oxygen contents can give very different values."], "caution": "Some of these results are doubtful; see the notes after them.", "substrate": {"formula": "GdNbO4", "space_group": "C2/c", "lattice_lengths_A": [7.089, 11.015, 5.095], "face": "(110)", "cells_in_the_ending": 1, "outer_planes_before_relaxing": "GdO, O at 0.5 Å, O at 0.8 Å, NbO at 1.4 Å", "on_the_relaxed_bare_face": "each element's outermost atom lies at a depth of 0.0 Å for O, 0.4 Å for Gd and 1.3 Å for Nb", "hse06_gap_eV": 5.19, "r2scan_rvv10_gap_without_spin_orbit_coupling_eV": 4.12, "spin_orbit_coupling_included": true, "bare_ionisation_energy_eV": 6.18, "bare_electron_affinity_eV": 1.0}, "film": {"formula": "Y2Si2O7", "space_group": "C2/m", "lattice_lengths_A": [6.876, 8.965, 4.718], "face": "(010)", "cells_in_the_ending": 1, "outer_planes_before_relaxing": "Y, O₂ at 0.4 Å, Si₂O₃ at 1.7 Å", "on_the_relaxed_bare_face": "each element's outermost atom lies at a depth of 0.0 Å for Y, 0.0 Å for O and 1.4 Å for Si", "note": "The lattice lengths are the unstrained crystal's, and the bare levels the strained film's.", "hse06_gap_eV": 6.62, "r2scan_rvv10_gap_without_spin_orbit_coupling_eV": 5.37, "spin_orbit_coupling_included": true, "bare_ionisation_energy_eV": 6.13, "bare_electron_affinity_eV": -0.49}, "fit": "2 cells of Y₂Si₂O₇(010) on 2 of GdNbO₄(110), with [100] along [1-12], in 62.3 Å² and 206 atoms; the film is strained by +3.0% and −4.8% in the plane and +2.1% along its normal", "values": {"valence_offset_eV": 0.01, "conduction_offset_eV": 1.44, "work_of_separation_J_per_m2": 2.26, "shortest_distance_across_A": 2.23, "interface_dipole_eV": -0.05, "alignment": "between types I and II, as the two valence edges are nearly level"}, "standard_errors": {}, "definitions": {"valence_offset_eV": "The film's valence edge less the substrate's.", "conduction_offset_eV": "The film's conduction edge less the substrate's.", "work_of_separation_J_per_m2": "The energy to part the interface into two relaxed slabs, with the film still strained.", "shortest_distance_across_A": "The shortest distance between an atom of the substrate and one of the film.", "interface_dipole_eV": "How far joining raises the film's levels against the substrate's, from where a common vacuum level puts them."}, "search": ["the learned potential PET-MAD, with D3's dispersion, relaxed 32 placings, and has a work of separation of 2.26 J/m² for this one", "GdNbO₄ ends, before relaxing and in one cell of its face, in GdO, O at 0.5 Å, O at 0.8 Å, NbO at 1.4 Å", "Y₂Si₂O₇ ends, before relaxing and in one cell of its face, in Y, O₂ at 0.4 Å, Si₂O₃ at 1.7 Å", "the potential has no spin, and was given Y in place of Gd"], "other_endings": [], "bonding": "shortest distance across 2.23 Å (Y–O, the film's atom first); contacts within 1.17 times their covalent radii and 0.7 Å of both atoms' shortest: Y–O 9.6 per nm² at 2.23–2.71 Å, O–Gd 9.6 per nm² at 2.29–2.92 Å", "structure": {"cell_A": [[2.746, 6.114, 0.0], [-7.444, 6.114, 0.0], [0.0, 0.0, 53.76]], "symbols": "Gd O O O Nb O O Nb O O O Gd Gd O O O Nb O O Nb O O O Gd Gd O O O Nb O O Nb O O O Gd Gd O O O Nb O O Nb O O O Gd Gd O O O Nb O O Nb O O O Gd Gd O O O Nb O O Nb O O O Gd Gd O O O Nb O O Nb O O O Gd Gd O O O Nb O O Nb O O O Gd Y O O Si Si O O O O O Y Y O O Si Si O O O O O Y Y O O Si Si O O O O O Y Y O O Si Si O O O O O Y Y O O Si Si O O O O O Y Y O O Si Si O O O O O Y Y O O Si Si O O O O O Y Y O O Si Si O O O O O Y Y O O Si Si O O O O O Y Y O O Si Si O O O O O Y", "substrate_atoms": 96, "positions_from_the_learned_potential_A": [[0.2, 4.34, 7.09], [-3.45, 6.08, 6.62], [-6.42, 8.37, 7.2], [-3.79, 8.95, 7.53], [-0.14, 0.91, 7.87], [-1.14, 5.7, 8.2], [1.31, 4.39, 8.87], [-4.93, 9.05, 9.04], [-3.59, 7.17, 9.46], [-6.1, 7.81, 9.92], [-3.74, 9.78, 10.27], [-0.09, 5.66, 10.32], [-0.26, 2.08, 11.52], [1.04, 4.05, 11.55], [-1.68, 6.01, 11.95], [-4.22, 6.65, 12.26], [-5.18, 10.82, 12.76], [-3.98, 9.43, 13.03], [0.88, 2.1, 13.52], [-5.37, 6.82, 13.78], [1.12, 4.88, 14.29], [-1.43, 5.52, 14.6], [-4.18, 7.49, 15.04], [-0.48, 3.33, 15.05], [2.07, 5.89, 16.28], [0.68, 1.74, 16.3], [-4.42, 9.82, 16.73], [0.47, 4.34, 17.04], [-5.57, 8.52, 17.55], [-4.38, 7.12, 17.81], [-1.87, 5.91, 18.31], [-0.68, 4.52, 18.57], [0.72, 2.58, 19.08], [-4.18, 9.33, 19.38], [0.53, 5.18, 19.8], [-3.22, 7.14, 19.79], [-5.79, 9.73, 21.03], [-2.1, 5.52, 21.05], [-4.82, 7.53, 21.4], [0.05, 2.08, 21.71], [-5.92, 6.19, 22.28], [0.27, 4.85, 22.57], [-4.68, 9.79, 23.1], [-3.5, 8.34, 23.21], [-7.26, 6.39, 23.67], [-4.82, 7.21, 23.94], [0.2, 2.83, 24.42], [1.39, 4.87, 24.57], [-4.9, 4.34, 7.09], [1.64, 6.08, 6.62], [-1.33, 8.37, 7.2], [-1.44, 2.84, 7.53], [-2.49, 7.02, 7.87], [-6.23, 5.7, 8.2], [-3.79, 4.39, 8.87], [-2.58, 2.93, 9.04], [-1.24, 1.06, 9.46], [-1.0, 7.81, 9.92], [-1.4, 3.66, 10.27], [-5.19, 5.66, 10.32], [-2.61, 8.2, 11.52], [-4.06, 4.05, 11.55], [-6.77, 6.01, 11.95], [0.87, 6.65, 12.26], [-2.83, 4.71, 12.76], [-1.63, 3.31, 13.03], [-1.47, 8.21, 13.52], [-0.28, 6.82, 13.78], [-3.98, 4.88, 14.29], [-6.53, 5.52, 14.6], [0.91, 7.49, 15.04], [-2.83, 9.45, 15.05], [-3.03, 5.89, 16.28], [-1.67, 7.85, 16.3], [-2.07, 3.71, 16.73], [-4.62, 4.34, 17.04], [-0.48, 8.52, 17.55], [0.72, 7.12, 17.81], [-6.97, 5.91, 18.31], [-3.03, 10.63, 18.57], [-1.63, 8.69, 19.08], [-1.83, 3.21, 19.38], [-4.56, 5.16, 19.83], [-0.87, 1.02, 19.8], [-3.41, 3.57, 21.05], [-4.4, 11.66, 21.03], [0.29, 7.47, 21.51], [-2.26, 8.14, 21.74], [-0.94, 6.21, 22.31], [-4.74, 4.81, 22.64], [-2.3, 3.46, 23.14], [-1.04, 2.07, 23.26], [-2.23, 6.34, 23.78], [0.42, 6.97, 24.22], [-2.37, 8.91, 24.54], [-3.52, 4.54, 24.7], [-1.1, 6.61, 47.14], [-0.85, 4.4, 47.06], [2.36, 5.75, 47.06], [1.93, 6.52, 45.71], [-0.41, 3.64, 45.71], [-0.61, 2.02, 45.73], [0.29, 6.48, 45.56], [1.23, 3.68, 45.56], [2.58, 5.86, 44.34], [-1.05, 4.29, 44.34], [-1.1, 6.61, 43.85], [-2.47, 3.55, 42.8], [0.35, 7.37, 42.37], [1.18, 2.78, 42.38], [0.53, 3.46, 41.04], [1.0, 6.69, 41.04], [0.76, 5.08, 41.04], [-1.09, 3.35, 41.04], [-0.14, 0.69, 41.04], [1.18, 2.79, 39.7], [0.34, 7.36, 39.7], [-2.47, 3.55, 39.31], [-1.1, 6.6, 38.19], [-1.03, 4.3, 37.81], [2.55, 5.85, 37.81], [1.9, 6.52, 36.46], [-0.38, 3.63, 36.46], [-0.61, 2.02, 36.46], [0.29, 6.4, 36.46], [1.24, 3.75, 36.46], [2.55, 5.85, 35.12], [-1.03, 4.3, 35.12], [-1.1, 6.6, 34.74], [-2.47, 3.55, 33.61], [0.35, 7.36, 33.23], [1.18, 2.8, 33.23], [0.53, 3.46, 31.89], [1.0, 6.69, 31.88], [0.76, 5.08, 31.88], [-1.09, 3.35, 31.89], [-0.14, 0.69, 31.89], [1.17, 2.78, 30.53], [0.4, 7.39, 30.57], [-2.48, 3.57, 30.15], [-1.02, 6.52, 29.16], [-0.96, 4.29, 28.58], [2.27, 5.96, 28.79], [1.74, 6.65, 27.42], [-0.53, 3.8, 27.08], [-0.66, 2.13, 27.19], [0.16, 6.54, 27.28], [1.11, 3.77, 26.81], [2.55, 5.98, 26.19], [-1.26, 4.65, 25.88], [-1.3, 7.18, 25.7], [-4.82, 9.66, 47.14], [-4.57, 7.46, 47.06], [-1.36, 8.81, 47.06], [-1.79, 9.57, 45.71], [-4.13, 6.69, 45.71], [-4.33, 5.08, 45.73], [-3.44, 9.53, 45.56], [-2.49, 6.73, 45.56], [-1.14, 8.92, 44.34], [-4.78, 7.35, 44.34], [-4.82, 9.66, 43.85], [-6.19, 6.61, 42.8], [-3.37, 10.43, 42.37], [-2.55, 5.84, 42.38], [-3.19, 6.52, 41.04], [-2.73, 9.75, 41.04], [-2.96, 8.13, 41.04], [-4.81, 6.4, 41.04], [-3.86, 3.75, 41.04], [-2.54, 5.85, 39.7], [-3.38, 10.41, 39.7], [-6.19, 6.6, 39.31], [-4.82, 9.66, 38.19], [-4.75, 7.36, 37.81], [-1.17, 8.91, 37.81], [-1.82, 9.57, 36.46], [-4.1, 6.69, 36.46], [-4.33, 5.08, 36.46], [-3.44, 9.46, 36.46], [-2.49, 6.81, 36.46], [-1.17, 8.91, 35.12], [-4.75, 7.36, 35.12], [-4.82, 9.66, 34.74], [-6.19, 6.6, 33.61], [-3.38, 10.41, 33.23], [-2.54, 5.85, 33.23], [-3.19, 6.52, 31.89], [-2.73, 9.75, 31.88], [-2.96, 8.13, 31.88], [-4.81, 6.4, 31.89], [-3.86, 3.75, 31.89], [-2.5, 5.84, 30.6], [-3.49, 10.39, 30.57], [-6.21, 6.55, 30.16], [-5.03, 9.76, 28.83], [-5.16, 7.41, 28.24], [-1.33, 8.68, 29.05], [-1.82, 9.63, 27.83], [-4.05, 6.35, 27.63], [-4.12, 4.99, 28.53], [-3.38, 9.64, 27.54], [-2.55, 6.87, 27.54], [-3.63, 3.19, 26.55], [-4.52, 5.98, 26.13], [-6.16, 7.49, 25.71]], "relaxed_positions_A": [[0.2, 4.34, 7.09], [-3.45, 6.08, 6.62], [-6.42, 8.37, 7.2], [-3.79, 8.95, 7.53], [-0.14, 0.91, 7.87], [-1.14, 5.7, 8.2], [1.31, 4.39, 8.87], [-4.93, 9.05, 9.04], [-3.59, 7.17, 9.46], [-6.1, 7.81, 9.92], [-3.74, 9.78, 10.27], [-0.09, 5.66, 10.32], [-0.26, 2.08, 11.52], [1.04, 4.05, 11.55], [-1.68, 6.01, 11.95], [-4.22, 6.65, 12.26], [-5.18, 10.82, 12.76], [-3.98, 9.43, 13.03], [0.88, 2.1, 13.52], [-5.37, 6.82, 13.78], [1.12, 4.88, 14.29], [-1.43, 5.52, 14.6], [-4.18, 7.49, 15.04], [-0.48, 3.33, 15.05], [2.07, 5.89, 16.28], [0.68, 1.74, 16.3], [-4.42, 9.82, 16.73], [0.47, 4.34, 17.04], [-5.57, 8.52, 17.55], [-4.38, 7.12, 17.81], [-1.87, 5.91, 18.31], [-0.68, 4.52, 18.57], [0.72, 2.58, 19.08], [-4.18, 9.33, 19.38], [0.51, 5.18, 19.82], [-3.23, 7.14, 19.82], [-5.79, 9.73, 21.07], [-2.09, 5.52, 21.09], [-4.83, 7.53, 21.46], [0.04, 2.08, 21.75], [-5.94, 6.19, 22.33], [0.25, 4.85, 22.61], [-4.69, 9.77, 23.17], [-3.52, 8.31, 23.27], [-7.31, 6.38, 23.68], [-4.86, 7.19, 24.0], [0.17, 2.8, 24.49], [1.36, 4.88, 24.66], [-4.9, 4.34, 7.09], [1.64, 6.08, 6.62], [-1.33, 8.37, 7.2], [-1.44, 2.84, 7.53], [-2.49, 7.02, 7.87], [-6.23, 5.7, 8.2], [-3.79, 4.39, 8.87], [-2.58, 2.93, 9.04], [-1.24, 1.06, 9.46], [-1.0, 7.81, 9.92], [-1.4, 3.66, 10.27], [-5.19, 5.66, 10.32], [-2.61, 8.2, 11.52], [-4.06, 4.05, 11.55], [-6.77, 6.01, 11.95], [0.87, 6.65, 12.26], [-2.83, 4.71, 12.76], [-1.63, 3.31, 13.03], [-1.47, 8.21, 13.52], [-0.28, 6.82, 13.78], [-3.98, 4.88, 14.29], [-6.53, 5.52, 14.6], [0.91, 7.49, 15.04], [-2.83, 9.45, 15.05], [-3.03, 5.89, 16.28], [-1.67, 7.85, 16.3], [-2.07, 3.71, 16.73], [-4.62, 4.34, 17.04], [-0.48, 8.52, 17.55], [0.72, 7.12, 17.81], [-6.97, 5.91, 18.31], [-3.03, 10.63, 18.57], [-1.63, 8.69, 19.08], [-1.83, 3.21, 19.38], [-4.58, 5.16, 19.84], [-0.87, 1.02, 19.83], [-3.42, 3.57, 21.09], [-4.39, 11.65, 21.05], [0.28, 7.47, 21.56], [-2.27, 8.14, 21.79], [-0.96, 6.22, 22.37], [-4.76, 4.8, 22.68], [-2.29, 3.47, 23.19], [-1.05, 2.06, 23.31], [-2.25, 6.36, 23.82], [0.38, 6.99, 24.25], [-2.4, 8.9, 24.6], [-3.55, 4.54, 24.77], [-1.1, 6.66, 47.22], [-0.85, 4.45, 47.14], [2.37, 5.8, 47.15], [1.93, 6.57, 45.8], [-0.4, 3.69, 45.8], [-0.61, 2.07, 45.82], [0.29, 6.53, 45.65], [1.24, 3.73, 45.65], [2.58, 5.91, 44.43], [-1.05, 4.34, 44.43], [-1.1, 6.66, 43.94], [-2.47, 3.6, 42.88], [0.35, 7.42, 42.46], [1.18, 2.83, 42.46], [0.53, 3.51, 41.13], [1.0, 6.74, 41.13], [0.76, 5.12, 41.13], [-1.08, 3.39, 41.13], [-0.13, 0.74, 41.13], [1.18, 2.84, 39.78], [0.35, 7.41, 39.78], [-2.47, 3.6, 39.4], [-1.1, 6.65, 38.28], [-1.03, 4.35, 37.9], [2.55, 5.9, 37.9], [1.9, 6.57, 36.55], [-0.38, 3.68, 36.55], [-0.61, 2.07, 36.55], [0.29, 6.45, 36.55], [1.24, 3.8, 36.55], [2.55, 5.9, 35.21], [-1.03, 4.35, 35.21], [-1.1, 6.65, 34.82], [-2.47, 3.6, 33.7], [0.35, 7.4, 33.32], [1.18, 2.84, 33.32], [0.53, 3.51, 31.97], [1.0, 6.74, 31.97], [0.76, 5.12, 31.97], [-1.08, 3.39, 31.97], [-0.13, 0.74, 31.97], [1.17, 2.83, 30.61], [0.41, 7.44, 30.65], [-2.48, 3.62, 30.25], [-0.99, 6.55, 29.25], [-0.94, 4.32, 28.66], [2.26, 5.99, 28.87], [1.75, 6.68, 27.49], [-0.53, 3.83, 27.16], [-0.65, 2.16, 27.28], [0.17, 6.56, 27.32], [1.12, 3.79, 26.87], [2.58, 6.04, 26.26], [-1.25, 4.66, 25.95], [-1.33, 7.18, 25.79], [-4.82, 9.71, 47.22], [-4.57, 7.51, 47.14], [-1.36, 8.86, 47.15], [-1.79, 9.62, 45.8], [-4.13, 6.74, 45.8], [-4.33, 5.13, 45.82], [-3.43, 9.58, 45.65], [-2.49, 6.78, 45.65], [-1.14, 8.97, 44.43], [-4.77, 7.4, 44.43], [-4.82, 9.71, 43.94], [-6.19, 6.65, 42.88], [-3.37, 10.48, 42.46], [-2.54, 5.89, 42.46], [-3.19, 6.57, 41.13], [-2.72, 9.8, 41.13], [-2.96, 8.18, 41.13], [-4.81, 6.45, 41.13], [-3.86, 3.8, 41.13], [-2.54, 5.9, 39.78], [-3.38, 10.46, 39.78], [-6.19, 6.65, 39.4], [-4.82, 9.71, 38.28], [-4.75, 7.4, 37.9], [-1.17, 8.96, 37.9], [-1.82, 9.62, 36.55], [-4.1, 6.74, 36.55], [-4.33, 5.12, 36.55], [-3.43, 9.51, 36.55], [-2.48, 6.86, 36.55], [-1.17, 8.96, 35.21], [-4.75, 7.41, 35.21], [-4.82, 9.71, 34.82], [-6.19, 6.65, 33.7], [-3.37, 10.46, 33.32], [-2.54, 5.9, 33.32], [-3.19, 6.57, 31.97], [-2.72, 9.8, 31.97], [-2.96, 8.18, 31.97], [-4.81, 6.45, 31.97], [-3.86, 3.8, 31.97], [-2.5, 5.9, 30.67], [-3.49, 10.44, 30.64], [-6.22, 6.6, 30.27], [-5.02, 9.8, 28.94], [-5.14, 7.44, 28.34], [-1.31, 8.71, 29.14], [-1.82, 9.64, 27.92], [-4.03, 6.39, 27.73], [-4.1, 5.0, 28.59], [-3.38, 9.68, 27.62], [-2.52, 6.9, 27.65], [-3.64, 3.18, 26.62], [-4.48, 6.05, 26.22], [-6.14, 7.55, 25.83]], "largest_force_eV_per_A": 0.056}, "notes_on_the_results": {"warnings": ["The joined cell has rearranged, moving an atom of Y in Y₂Si₂O₇ by 2.5 Å, and another search could end elsewhere."]}, "run_times": ["structure search with the learned potential PET-MAD and D3 (206 atoms): 641 s on 16 vCPUs (AMD EPYC).", "r²SCAN+rVV10 potentials and edges of a bulk crystal in our DFT code (12 atoms): 18 s on 16 vCPUs (AMD EPYC).", "HSE06 band edges of a bulk crystal in our DFT code (12 atoms): 48 s on 16 vCPUs (AMD EPYC).", "r²SCAN+rVV10 potentials and edges of a bulk crystal in our DFT code (11 atoms): 6 s on 16 vCPUs (AMD EPYC).", "HSE06 band edges of a bulk crystal in our DFT code (11 atoms): 8 s on 16 vCPUs (AMD EPYC).", "r²SCAN+rVV10 relaxation of a slab in our DFT code, 3 runs (96 to 206 atoms): 289 to 4,626 s each on 16 vCPUs (AMD EPYC).", "r²SCAN+rVV10 single point of a slab in our DFT code, 2 runs (96 to 206 atoms): 111 to 563 s each on 16 vCPUs (AMD EPYC).", "r²SCAN+rVV10 relaxation of a slab in our DFT code (110 atoms): 93 s on 16 vCPUs (AMD EPYC).", "r²SCAN+rVV10 single point of a slab in our DFT code (110 atoms): 44 s on 16 vCPUs (Intel Xeon)."]}